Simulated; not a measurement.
{"material": "R-3m RbHoSe₂(10-14) on F-43m GaSb(110)", "family": "junctions of semiconductors and insulators", "design": {"substrate": "GaSb", "film": "RbHoSe2", "fit": 1}, "method": "One abrupt interface between two stoichiometric slabs in vacuum, at 0 K, with the film strained to the substrate. Indices are on the axes of each space group's standard setting. Each crystal was relaxed beforehand in r²SCAN+rVV10 in VASP. The learned potential PET-MAD ranked its faces and endings, and with D3 chose the arrangement, and but for magnetic metals and some other magnets set the film's thinning and inner displacements and each slab's far face, which DFT holds as they are. r²SCAN+rVV10 in our DFT code (PAW, 480 eV, dipole correction) relaxed up to 6 Å on each side of the interface, and the same atoms of each slab alone, for up to three pairs of endings. The values are those of the pair with the highest work of separation less the cost of its two cuts, which is the potential's less what the bare slabs gain in DFT. Band edges are those of the unstrained bulk crystals in HSE06, plus any spin–orbit shift from r²SCAN in VASP, lined up by the atoms' potentials in each slab's middle, and followed to the interface along any field there.", "check_against_measurements": {"summary": "The valence offsets were compared with published measurements on 103 pairs, whatever face was measured, and the conduction offsets on 40, many of them derived from measured gaps. They were 0.91 and 0.93 eV off (root mean square). Half of the valence offsets were within 0.38 eV, but 19 missed by over 1 eV, and the worst by 3.9 eV. Sorted afterwards, those with a face that is said to be made neutral by a partly filled plane, or with a warning of a field, did no better than predicting no change, and those with a gap of over 6 eV were about 1.2 eV off. The work and the dipole are unchecked. About a fifth of the library was added after this comparison: most of its magnets, ordered alloys and semimetals, every crystal of over 24 atoms, and those with Pr, Nd or a noble gas.", "properties": {"valence offset": {"bar": "missed, with a mean error in a change of 0.92 eV, against a bar of 0.35 and 1.76 for predicting no change", "least_change_taken_as_resolved": "0.95 eV"}, "conduction offset": {"bar": "missed, with a mean error in a change of 0.70 eV, against a bar of 0.35 and 1.42 for predicting no change", "least_change_taken_as_resolved": "0.95 eV"}}}, "known_limit": "Where our DFT code holds a lanthanide's 4f shell in the core, it uses pslibrary's PAW files with an added f projector. That projector was set by agreement with VASP, so a repeat in VASP isn't wholly independent. Our DFT code often warns that a k-mesh, which is shifted off Γ, lacks the crystal's symmetry. For 107 bulk crystals with that warning, the HSE06 gaps were within 0.1 eV of VASP's. Its effect on the slabs is untested.", "warnings": ["The 4f electrons of Ho are held in the core, as for a trivalent atom, by pslibrary's PAW files with an added f projector that was set by agreement with VASP.", "Nothing tests how far the two crystals would react in time, or whether this interface could be grown. Other faces, endings or oxygen contents can give very different values."], "substrate": {"formula": "GaSb", "space_group": "F-43m", "lattice_lengths_A": [6.11, 6.11, 6.11], "face": "(110)", "cells_in_the_ending": 1, "outer_planes_before_relaxing": "GaSb, GaSb at 2.2 Å", "on_the_relaxed_bare_face": "each element's outermost atom lies at a depth of 0.0 Å for Sb and 0.8 Å for Ga", "hse06_gap_eV": 0.61, "r2scan_rvv10_gap_without_spin_orbit_coupling_eV": 0.49, "spin_orbit_coupling_included": true, "bare_ionisation_energy_eV": 4.57, "bare_electron_affinity_eV": 3.95}, "film": {"formula": "RbHoSe2", "space_group": "R-3m", "lattice_lengths_A": [4.176, 4.176, 23.696], "face": "(10-14)", "cells_in_the_ending": 1, "outer_planes_before_relaxing": "RbHoSe, Se at 0.4 Å", "on_the_relaxed_bare_face": "each element's outermost atom lies at a depth of 0.0 Å for Rb, 0.0 Å for Se and 0.5 Å for Ho", "note": "The lattice lengths are the unstrained crystal's, and the bare levels the strained film's.", "hse06_gap_eV": 2.56, "r2scan_rvv10_gap_without_spin_orbit_coupling_eV": 2.26, "spin_orbit_coupling_included": true, "bare_ionisation_energy_eV": 4.87, "bare_electron_affinity_eV": 2.3}, "fit": "2 cells of RbHoSe₂(10-14) on 3 of GaSb(110), with [1-210] along [1-10], in 79.2 Å² and 114 atoms; the film is strained by +3.5% and −1.0% in the plane and −0.2% along its normal", "values": {"valence_offset_eV": -1.46, "conduction_offset_eV": 0.49, "work_of_separation_J_per_m2": 0.43, "shortest_distance_across_A": 2.54, "interface_dipole_eV": -1.15, "alignment": "straddling (type I), with the lower conduction edge in GaSb and the higher valence edge in GaSb"}, "standard_errors": {}, "definitions": {"valence_offset_eV": "The film's valence edge less the substrate's.", "conduction_offset_eV": "The film's conduction edge less the substrate's.", "work_of_separation_J_per_m2": "The energy to part the interface into two relaxed slabs, with the film still strained.", "shortest_distance_across_A": "The shortest distance between an atom of the substrate and one of the film.", "interface_dipole_eV": "How far joining raises the film's levels against the substrate's, from where a common vacuum level puts them."}, "search": ["the learned potential PET-MAD, with D3's dispersion, relaxed 32 placings, and has a work of separation of 0.41 J/m² for this one", "GaSb ends, before relaxing and in one cell of its face, in GaSb, GaSb at 2.2 Å", "RbHoSe₂ ends, before relaxing and in one cell of its face, in RbHoSe, Se at 0.4 Å", "the potential has no spin, and was given Y in place of Ho"], "other_endings": [], "bonding": "shortest distance across 2.54 Å (Se–Ga, the film's atom first); contacts within 1.17 times their covalent radii and 0.7 Å of both atoms' shortest: Se–Ga 2.5 per nm² at 2.54–2.66 Å, Ho–Sb 2.5 per nm² at 3.13–3.18 Å, Rb–Sb 2.5 per nm² at 3.34–3.67 Å", "structure": {"cell_A": [[4.32, 0.0, 0.0], [0.0, 18.329, 0.0], [0.0, 0.0, 53.76]], "symbols": "Ga Sb Ga Sb Ga Sb Ga Sb Ga Sb Ga Sb Ga Sb Ga Sb Ga Sb Ga Sb Ga Sb Ga Sb Ga Sb Ga Sb Ga Sb Ga Sb Ga Sb Ga Sb Ga Sb Ga Sb Ga Sb Ga Sb Ga Sb Ga Sb Ga Sb Ga Sb Ga Sb Ga Sb Ga Sb Ga Sb Ga Sb Ga Sb Ga Sb Se Rb Ho Se Se Rb Ho Se Se Rb Ho Se Se Rb Ho Se Se Rb Ho Se Se Rb Ho Se Se Rb Ho Se Se Rb Ho Se Se Rb Ho Se Se Rb Ho Se Se Rb Ho Se Se Rb Ho Se", "substrate_atoms": 66, "positions_from_the_learned_potential_A": [[4.31, 0.46, 7.35], [2.15, 1.74, 6.57], [2.16, 3.03, 8.91], [0.0, 4.57, 9.03], [0.0, 0.01, 11.18], [2.16, 1.55, 11.14], [2.16, 3.05, 13.32], [0.0, 4.58, 13.32], [0.0, 0.0, 15.48], [2.16, 1.53, 15.48], [2.16, 3.05, 17.64], [0.0, 4.58, 17.64], [0.0, 0.0, 19.8], [2.16, 1.53, 19.8], [2.16, 3.05, 21.96], [0.0, 4.58, 21.96], [4.32, 18.21, 24.25], [2.15, 1.41, 24.06], [2.15, 3.06, 26.07], [4.3, 4.53, 26.02], [0.07, 0.61, 28.55], [2.23, 2.05, 28.43], [4.31, 6.57, 7.35], [2.15, 7.85, 6.57], [2.16, 9.14, 8.91], [0.0, 10.68, 9.03], [0.0, 6.12, 11.18], [2.16, 7.66, 11.14], [2.16, 9.16, 13.32], [0.0, 10.69, 13.32], [0.0, 6.11, 15.48], [2.16, 7.64, 15.48], [2.16, 9.16, 17.64], [0.0, 10.69, 17.64], [0.0, 6.11, 19.8], [2.16, 7.64, 19.8], [2.16, 9.16, 21.96], [0.0, 10.69, 21.96], [4.32, 6.18, 24.01], [2.15, 7.66, 24.08], [2.12, 9.14, 26.25], [4.29, 10.63, 26.26], [4.12, 6.38, 27.79], [1.95, 7.67, 28.44], [4.31, 12.68, 7.35], [2.15, 13.96, 6.57], [2.16, 15.25, 8.91], [0.0, 16.79, 9.03], [0.0, 12.23, 11.18], [2.16, 13.77, 11.14], [2.16, 15.27, 13.32], [0.0, 16.8, 13.32], [0.0, 12.22, 15.48], [2.16, 13.75, 15.48], [2.16, 15.27, 17.64], [0.0, 16.8, 17.64], [0.0, 12.22, 19.8], [2.16, 13.75, 19.8], [2.16, 15.27, 21.96], [0.0, 16.8, 21.96], [4.31, 12.25, 24.15], [2.16, 13.81, 24.19], [2.19, 15.26, 26.47], [0.03, 16.86, 26.62], [0.06, 12.07, 28.47], [2.22, 13.63, 28.58], [2.32, 4.89, 47.19], [0.16, 16.79, 47.19], [0.16, 3.12, 46.71], [2.32, 1.14, 46.74], [0.16, 3.05, 43.96], [2.32, 5.73, 43.88], [2.32, 1.07, 43.87], [0.16, 17.5, 43.65], [2.32, 1.19, 40.97], [0.16, 3.82, 40.75], [0.16, 17.57, 40.74], [2.32, 6.46, 40.52], [0.16, 17.65, 37.89], [2.32, 1.96, 37.67], [2.32, 6.54, 37.66], [0.16, 4.59, 37.44], [2.33, 6.62, 34.76], [0.16, 18.32, 34.5], [0.18, 4.65, 34.53], [2.33, 2.7, 34.36], [0.2, 4.64, 31.66], [2.98, 7.57, 31.6], [2.34, 2.75, 31.51], [0.13, 0.72, 31.19], [2.32, 14.06, 47.19], [0.16, 7.63, 47.19], [0.16, 12.29, 46.71], [2.32, 10.31, 46.74], [0.16, 12.22, 43.96], [2.32, 14.9, 43.88], [2.32, 10.24, 43.87], [0.16, 8.34, 43.65], [2.32, 10.35, 40.97], [0.16, 12.99, 40.75], [0.16, 8.4, 40.74], [2.32, 15.62, 40.52], [0.16, 8.49, 37.89], [2.32, 11.12, 37.67], [2.32, 15.7, 37.66], [0.16, 13.75, 37.44], [2.31, 15.78, 34.82], [0.19, 9.31, 34.55], [0.15, 13.89, 34.6], [2.31, 11.89, 34.27], [0.12, 14.2, 31.86], [2.28, 16.52, 30.85], [2.28, 12.39, 31.44], [0.11, 10.62, 30.59]], "relaxed_positions_A": [[4.31, 0.46, 7.35], [2.15, 1.74, 6.57], [2.16, 3.03, 8.91], [0.0, 4.57, 9.03], [0.0, 0.01, 11.18], [2.16, 1.55, 11.14], [2.16, 3.05, 13.32], [0.0, 4.58, 13.32], [0.0, 0.0, 15.48], [2.16, 1.53, 15.48], [2.16, 3.05, 17.64], [0.0, 4.58, 17.64], [0.0, 0.0, 19.8], [2.16, 1.53, 19.8], [2.16, 3.05, 21.96], [0.0, 4.58, 21.96], [4.32, 18.21, 24.25], [2.15, 1.41, 24.06], [2.16, 3.06, 26.06], [4.3, 4.53, 26.03], [0.07, 0.61, 28.55], [2.23, 2.08, 28.44], [4.31, 6.57, 7.35], [2.15, 7.85, 6.57], [2.16, 9.14, 8.91], [0.0, 10.68, 9.03], [0.0, 6.12, 11.18], [2.16, 7.66, 11.14], [2.16, 9.16, 13.32], [0.0, 10.69, 13.32], [0.0, 6.11, 15.48], [2.16, 7.64, 15.48], [2.16, 9.16, 17.64], [0.0, 10.69, 17.64], [0.0, 6.11, 19.8], [2.16, 7.64, 19.8], [2.16, 9.16, 21.96], [0.0, 10.69, 21.96], [4.32, 6.19, 24.01], [2.16, 7.66, 24.08], [2.13, 9.14, 26.23], [4.3, 10.64, 26.27], [4.11, 6.39, 27.79], [1.95, 7.69, 28.44], [4.31, 12.68, 7.35], [2.15, 13.96, 6.57], [2.16, 15.25, 8.91], [0.0, 16.79, 9.03], [0.0, 12.23, 11.18], [2.16, 13.77, 11.14], [2.16, 15.27, 13.32], [0.0, 16.8, 13.32], [0.0, 12.22, 15.48], [2.16, 13.75, 15.48], [2.16, 15.27, 17.64], [0.0, 16.8, 17.64], [0.0, 12.22, 19.8], [2.16, 13.75, 19.8], [2.16, 15.27, 21.96], [0.0, 16.8, 21.96], [4.31, 12.25, 24.15], [2.16, 13.82, 24.2], [2.2, 15.26, 26.48], [0.04, 16.86, 26.63], [0.06, 12.08, 28.48], [2.22, 13.63, 28.58], [2.31, 4.86, 47.16], [0.16, 16.76, 47.16], [0.15, 3.08, 46.68], [2.32, 1.1, 46.71], [0.15, 3.01, 43.93], [2.32, 5.69, 43.85], [2.32, 1.03, 43.84], [0.16, 17.46, 43.62], [2.32, 1.15, 40.94], [0.16, 3.78, 40.72], [0.16, 17.53, 40.71], [2.32, 6.42, 40.49], [0.16, 17.61, 37.86], [2.32, 1.92, 37.64], [2.32, 6.5, 37.63], [0.16, 4.55, 37.41], [2.32, 6.58, 34.76], [0.16, 18.3, 34.48], [0.18, 4.63, 34.53], [2.33, 2.71, 34.34], [0.2, 4.62, 31.66], [3.0, 7.58, 31.61], [2.34, 2.76, 31.54], [0.13, 0.75, 31.2], [2.31, 14.02, 47.16], [0.16, 7.59, 47.16], [0.15, 12.25, 46.68], [2.32, 10.27, 46.71], [0.15, 12.18, 43.93], [2.32, 14.86, 43.85], [2.32, 10.2, 43.84], [0.16, 8.3, 43.62], [2.32, 10.31, 40.94], [0.16, 12.95, 40.72], [0.16, 8.36, 40.71], [2.32, 15.58, 40.49], [0.16, 8.45, 37.86], [2.32, 11.08, 37.64], [2.32, 15.66, 37.63], [0.16, 13.71, 37.41], [2.31, 15.75, 34.83], [0.19, 9.31, 34.56], [0.15, 13.88, 34.6], [2.31, 11.9, 34.24], [0.12, 14.21, 31.88], [2.28, 16.52, 30.84], [2.28, 12.41, 31.47], [0.11, 10.67, 30.6]], "largest_force_eV_per_A": 0.021}, "notes_on_the_results": {"warnings": ["In the slab of RbHoSe₂, the elements' potentials have shifted from the bulk's by amounts that differ by 0.38 eV, and their mean places its edges."]}, "run_times": ["structure search with the learned potential PET-MAD and D3 (114 atoms): 171 s on 16 vCPUs (AMD EPYC).", "r²SCAN+rVV10 potentials and edges of a bulk crystal in our DFT code, 2 runs (2 to 4 atoms): 4 to 6 s each on 16 vCPUs (AMD EPYC).", "HSE06 band edges of a bulk crystal in our DFT code (2 atoms): 8 s on 16 vCPUs (AMD EPYC).", "HSE06 band edges of a bulk crystal in our DFT code (4 atoms): 20 s on 16 vCPUs (AMD EPYC).", "r²SCAN+rVV10 relaxation of a slab in our DFT code, 3 runs (48 to 114 atoms): 60 to 403 s each on 16 vCPUs (AMD EPYC).", "r²SCAN+rVV10 single point of a slab in our DFT code, 3 runs (48 to 114 atoms): 47 to 265 s each on 16 vCPUs (AMD EPYC)."]}